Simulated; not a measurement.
{"series": "Adsorption of the compounds MH4 on bare monoclinic HfO₂(-111)", "what_changes": "the central atom M", "about": "These values are gathered from the members' own records, and the series may have further members that aren't given here. A pair of members is compared in the methods that have both. The methods disagree on it if two put it in opposite orders, each by more than any stated margin, and it's otherwise too close to tell if one is within that margin. Signs are counted likewise. A percentage is null where the mean size is within the margin. Agreement between methods doesn't show that they're right.", "quantities": [{"quantity": "adsorption energy, in eV", "methods_and_checks": ["Plane-wave PAW DFT, with one adsorbate in a periodic slab's cell. A learned potential proposed the poses, r²SCAN+rVV10 relaxed the best, and the other functionals took its lowest structure, which they relaxed again on metals and left as it was elsewhere, so another form may be lower in them. Each value is for the lowest structure found in which the adsorbate stays whole, counted from the clean slab and the free adsorbate, and is negative for binding. A member that reacted in every start, or in effect in its lowest structure, is missing. Reactions weren't searched for and no barrier was calculated, so a member with no remark on a lower product may be only metastable too. Members can also differ in their cell, as each one's coverage shows, and unlike surfaces in their slab's thickness and in how fully they're ended."], "members": [{"member": "CH4", "note": "0.8 per nm²; H partly bonded to the surface's Hf at 2.59 Å", "r²SCAN+rVV10": -0.31, "rev-vdW-DF2": -0.22, "RPBE-D3": -0.22, "HSE06-D3": -0.31, "ωB97M-V": -0.31}, {"member": "SiH4", "note": "0.8 per nm²; Si bonded to the surface's O at 1.73 Å; the search also met a lower product of a reaction, at -0.92 eV in r²SCAN+rVV10; its class is unchecked against measurements", "r²SCAN+rVV10": -0.8, "rev-vdW-DF2": -0.51, "RPBE-D3": -0.36, "HSE06-D3": -0.94, "ωB97M-V": -0.79}, {"member": "GeH4", "note": "0.8 per nm²; H partly bonded to the surface's Hf at 2.43 Å; its class is unchecked against measurements", "r²SCAN+rVV10": -0.48, "rev-vdW-DF2": -0.37, "RPBE-D3": -0.36, "HSE06-D3": -0.54, "ωB97M-V": -0.5}], "agreement": {"margin": 0.05, "all methods": {"on_each_member's_sign": {"agree": 3, "disagree": 0}, "on_each_pair's_order": {"agree": 2, "disagree": 0, "too_close_to_tell": 1}}, "rev-vdW-DF2 against r²SCAN+rVV10": {"on_each_member's_sign": {"agree": 3, "disagree": 0}, "on_each_pair's_order": {"agree": 3, "disagree": 0}, "mean_difference": 0.163, "mean_absolute_difference_as_percent_of_the_mean_size": 30.8, "mean_absolute_difference_in_changes_between_members_as_percent_of_their_mean_size": 40.8}, "RPBE-D3 against r²SCAN+rVV10": {"on_each_member's_sign": {"agree": 3, "disagree": 0}, "on_each_pair's_order": {"agree": 2, "disagree": 0, "too_close_to_tell": 1}, "mean_difference": 0.217, "mean_absolute_difference_as_percent_of_the_mean_size": 40.9, "mean_absolute_difference_in_changes_between_members_as_percent_of_their_mean_size": 71.4}, "HSE06-D3 against r²SCAN+rVV10": {"on_each_member's_sign": {"agree": 3, "disagree": 0}, "on_each_pair's_order": {"agree": 3, "disagree": 0}, "mean_difference": -0.0667, "mean_absolute_difference_as_percent_of_the_mean_size": 12.6, "mean_absolute_difference_in_changes_between_members_as_percent_of_their_mean_size": 28.6}, "ωB97M-V against r²SCAN+rVV10": {"on_each_member's_sign": {"agree": 3, "disagree": 0}, "on_each_pair's_order": {"agree": 3, "disagree": 0}, "mean_difference": -0.00333, "mean_absolute_difference_as_percent_of_the_mean_size": 1.9, "mean_absolute_difference_in_changes_between_members_as_percent_of_their_mean_size": 6.1}}}]}